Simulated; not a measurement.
{"series": "Adsorption of InMe3 on NHx-ended nitrides, beyond DFT", "what_changes": "the nitride", "about": "These values are gathered from the members' own records, and the series may have further members that aren't given here. A pair of members is compared in the methods that have both. The methods disagree on it if two put it in opposite orders, each by more than any stated margin, and it's otherwise too close to tell if one is within that margin. Signs are counted likewise. A percentage is null where the mean size is within the margin. Agreement between methods doesn't show that they're right.", "quantities": [{"quantity": "adsorption energy, in eV", "methods_and_checks": ["Plane-wave PAW DFT, with one adsorbate in a periodic slab's cell. A learned potential proposed the poses, r²SCAN+rVV10 relaxed the best, and the other functionals took its lowest structure, which they relaxed again on metals and left as it was elsewhere, so another form may be lower in them. Each value is for the lowest structure found in which the adsorbate stays whole, counted from the clean slab and the free adsorbate, and is negative for binding. A member that reacted in every start, or in effect in its lowest structure, is missing. Reactions weren't searched for and no barrier was calculated, so a member with no remark on a lower product may be only metastable too. Members can also differ in their cell, as each one's coverage shows, and unlike surfaces in their slab's thickness and in how fully they're ended. The methods beyond DFT are single points on r²SCAN+rVV10's structures. The RPA takes the whole slab and PBEsol's orbitals, and rSE adds renormalised single excitations. A CCSD(T)-corrected value is RPA+rSE's on the slab, or failing that r²SCAN+rVV10's, plus CCSD(T)'s difference from it on a capped cluster."], "members": [{"member": "β-Si₃N₄(0001) with 6.0 NH₂ and 6.0 NH per nm²", "note": "0.7 per nm²; In bonded to the surface's N at 2.37 Å; in r²SCAN+rVV10 its class is unchecked against measurements; in CCSD(T) its class is unchecked against measurements", "CCSD(T)-corrected": -0.98, "RPA+rSE": -1.0, "RPA": -0.88, "r²SCAN+rVV10": -1.08, "rev-vdW-DF2": -0.88, "RPBE-D3": -0.97, "HSE06-D3": -1.15, "ωB97M-V": -1.08}, {"member": "TiN(111), with a full layer of NH in the places of the next N", "note": "1.1 per nm²; In partly bonded to the surface's N at 2.55 Å; in r²SCAN+rVV10 its class is unchecked against measurements; in RPA its class is unchecked against measurements", "RPA": -0.54, "r²SCAN+rVV10": -0.74, "rev-vdW-DF2": -0.56, "vdW-DF2": -0.55}], "agreement": {"margin": 0.05, "all methods": {"on_each_member's_sign": {"agree": 2, "disagree": 0}, "on_each_pair's_order": {"agree": 1, "disagree": 0}}, "r²SCAN+rVV10 against RPA": {"on_each_member's_sign": {"agree": 2, "disagree": 0}, "on_each_pair's_order": {"agree": 1, "disagree": 0}, "mean_difference": -0.2, "mean_absolute_difference_as_percent_of_the_mean_size": 28.2, "mean_absolute_difference_in_changes_between_members_as_percent_of_their_mean_size": 0.0}, "rev-vdW-DF2 against RPA": {"on_each_member's_sign": {"agree": 2, "disagree": 0}, "on_each_pair's_order": {"agree": 1, "disagree": 0}, "mean_difference": -0.01, "mean_absolute_difference_as_percent_of_the_mean_size": 1.4, "mean_absolute_difference_in_changes_between_members_as_percent_of_their_mean_size": 5.9}}}]}